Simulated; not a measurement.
{"material": "P-43m Cu₃TaSe₄(110) on I-42m Cu₂CdSnTe₄(101)", "family": "junctions of semiconductors and insulators", "design": {"substrate": "Cu2CdSnTe4", "film": "Cu3TaSe4", "fit": 1}, "method": "One abrupt interface between two stoichiometric slabs in vacuum, at 0 K, with the film strained to the substrate. Indices are on the axes of each space group's standard setting. Each crystal was relaxed beforehand in r²SCAN+rVV10 in VASP. The learned potential PET-MAD ranked its faces and endings, and with D3 chose the arrangement, and but for magnetic metals and some other magnets set the film's thinning and inner displacements and each slab's far face, which DFT holds as they are. r²SCAN+rVV10 in our DFT code (PAW, 480 eV, dipole correction) relaxed up to 6 Å on each side of the interface, and the same atoms of each slab alone, for up to three pairs of endings. The values are those of the pair with the highest work of separation less the cost of its two cuts, which is the potential's less what the bare slabs gain in DFT. That pair's bare film is then compared, by its shape, with a table, made once beforehand, of the substrates that this library's calculations relaxed for the same cut of its face. Here the most like of them lies clearly above the lowest in a cell that tiles this one, of those with no more paired anions. So the film is also started from that lowest slab, strained to fit, and relaxed and run in the same way as the search's. It ends 0.12 J/m² lower, so the work of separation, the film's bare levels and the dipole are that film's. The field that carries the film's band edges to the interface in the joined cell is still fitted with the search's own film. Band edges are those of the unstrained bulk crystals in HSE06, plus any spin–orbit shift, lined up by the atoms' potentials in each slab's middle, and followed to the interface along any field there. The spin–orbit shifts of Cu₂CdSnTe₄ are HSE06's own, on that build. They're how far the whole zone's edges move, against the mean potential, when the coupling is turned on. The spin–orbit shifts of Cu₃TaSe₄ are from r²SCAN in VASP.", "check_against_measurements": {"summary": "The valence offsets were compared with published measurements on 103 pairs, whatever face was measured, and the conduction offsets on 40, many of them derived from measured gaps. They were 0.91 and 0.93 eV off (root mean square). Half of the valence offsets were within 0.38 eV, but 19 missed by over 1 eV, and the worst by 3.9 eV. Sorted afterwards, those with a face that is said to be made neutral by a partly filled plane, or with a warning of a field, did no better than predicting no change, and those with a gap of over 6 eV were about 1.2 eV off. The work and the dipole are unchecked. About a fifth of the library was added after this comparison: most of its magnets, ordered alloys and semimetals, every crystal of over 24 atoms, and those with Pr, Nd or a noble gas.", "properties": {"valence offset": {"bar": "missed, with a mean error in a change of 0.92 eV, against a bar of 0.35 and 1.76 for predicting no change", "least_change_taken_as_resolved": "0.95 eV"}, "conduction offset": {"bar": "missed, with a mean error in a change of 0.70 eV, against a bar of 0.35 and 1.42 for predicting no change", "least_change_taken_as_resolved": "0.95 eV"}}}, "known_limit": "Our DFT code often warns that a k-mesh, which is shifted off Γ, lacks the crystal's symmetry. For 107 bulk crystals with that warning, the HSE06 gaps were within 0.1 eV of VASP's. Its effect on the slabs is untested.", "warnings": ["Nothing tests how far the two crystals would react in time, or whether this interface could be grown. Other faces, endings or oxygen contents can give very different values."], "caution": "Some of these results are doubtful; see the notes after them.", "substrate": {"formula": "Cu2CdSnTe4", "space_group": "I-42m", "lattice_lengths_A": [6.214, 6.214, 12.35], "face": "(101)", "cells_in_the_ending": 1, "outer_planes_before_relaxing": "Te, Sn at 0.6 Å, Te at 1.2 Å, Cu at 2.0 Å", "on_the_relaxed_bare_face": "each element's outermost atom lies at a depth of 0.0 Å for Te, 1.1 Å for Sn, 1.8 Å for Cu and 3.2 Å for Cd", "hse06_gap_eV": 0.45, "r2scan_rvv10_gap_without_spin_orbit_coupling_eV": 0.17, "spin_orbit_coupling_included": true, "bare_ionisation_energy_eV": 5.04, "bare_electron_affinity_eV": 4.6}, "film": {"formula": "Cu3TaSe4", "space_group": "P-43m", "lattice_lengths_A": [5.619, 5.619, 5.619], "face": "(110)", "cells_in_the_ending": 1, "outer_planes_before_relaxing": "CuSe, CuTaSe₂ at 2.0 Å (the cut goes through a plane of Cu₂Se₂, and leaves it partly filled, with CuSe)", "on_the_relaxed_bare_face": "each element's outermost atom lies at a depth of 0.0 Å for Se, 1.9 Å for Ta and 1.9 Å for Cu", "note": "The lattice lengths are the unstrained crystal's, and the bare levels the strained film's.", "hse06_gap_eV": 2.39, "r2scan_rvv10_gap_without_spin_orbit_coupling_eV": 1.74, "spin_orbit_coupling_included": true, "bare_ionisation_energy_eV": 7.19, "bare_electron_affinity_eV": 4.79}, "fit": "3 cells of Cu₃TaSe₄(110) on 3 of Cu₂CdSnTe₄(101), with [1-10] along [11-1], in 128.9 Å² and 216 atoms; the film is strained by +0.9% and −4.6% in the plane and +2.0% along its normal", "values": {"valence_offset_eV": -0.63, "conduction_offset_eV": 1.32, "work_of_separation_J_per_m2": 0.63, "shortest_distance_across_A": 2.43, "interface_dipole_eV": 1.52, "alignment": "straddling (type I), with the lower conduction edge in Cu₂CdSnTe₄ and the higher valence edge in Cu₂CdSnTe₄"}, "standard_errors": {}, "definitions": {"valence_offset_eV": "The film's valence edge less the substrate's.", "conduction_offset_eV": "The film's conduction edge less the substrate's.", "work_of_separation_J_per_m2": "The energy to part the interface into two relaxed slabs, with the film still strained.", "shortest_distance_across_A": "The shortest distance between an atom of the substrate and one of the film.", "interface_dipole_eV": "How far joining raises the film's levels against the substrate's, from where a common vacuum level puts them."}, "search": ["the learned potential PET-MAD, with D3's dispersion, relaxed 32 placings of 2 pairs of endings, and has a work of separation of 0.80 J/m² for this one, against its own bare slabs", "Cu₂CdSnTe₄ ends, before relaxing and in one cell of its face, in Te, Sn at 0.6 Å, Te at 1.2 Å, Cu at 2.0 Å", "Cu₃TaSe₄ ends, before relaxing and in one cell of its face, in CuSe, CuTaSe₂ at 2.0 Å (the cut goes through a plane of Cu₂Se₂, and leaves it partly filled, with CuSe)"], "other_endings": ["with Cu₂CdSnTe₄ ending in Cu, Te at 0.8 Å, Cd at 1.4 Å, Te at 2.0 Å, the search's own cells rank 0.08 J/m² behind in the same DFT, and that pair was taken no further"], "bonding": "shortest distance across 2.43 Å (Cu–Te, the film's atom first); contacts within 1.17 times their covalent radii and 0.7 Å of both atoms' shortest: Cu–Te 3.1 per nm² at 2.43–2.63 Å, Cu–Sn 1.6 per nm² at 2.65–2.72 Å", "structure": {"cell_A": [[-3.107, 6.913, 0.0], [-15.534, -6.913, 0.0], [0.0, 0.0, 56.0]], "symbols": "Cu Te Cd Te Cu Te Sn Te Cu Te Cd Te Cu Te Sn Te Cu Te Cd Te Cu Te Sn Te Cu Te Cd Te Cu Te Sn Te Cu Te Cd Te Cu Te Sn Te Cu Te Cd Te Cu Te Sn Te Cu Te Cd Te Cu Te Sn Te Cu Te Cd Te Cu Te Sn Te Cu Te Cd Te Cu Te Sn Te Cu Te Cd Te Cu Te Sn Te Cu Te Cd Te Cu Te Sn Te Cu Te Cd Te Cu Te Sn Te Se Cu Cu Ta Se Se Se Cu Cu Se Cu Ta Se Se Se Cu Cu Se Cu Ta Se Se Se Cu Cu Se Cu Ta Se Se Se Cu Cu Se Cu Ta Se Se Cu Se Se Cu Cu Ta Se Se Se Cu Cu Se Cu Ta Se Se Se Cu Cu Se Cu Ta Se Se Se Cu Cu Se Cu Ta Se Se Se Cu Cu Se Cu Ta Se Se Cu Se Se Cu Cu Ta Se Se Se Cu Cu Se Cu Ta Se Se Se Cu Cu Se Cu Ta Se Se Se Cu Cu Se Cu Ta Se Se Se Cu Cu Se Cu Ta Se Se Cu Se", "substrate_atoms": 96, "positions_from_the_learned_potential_A": [[-5.93, -1.01, 7.62], [-10.38, 0.39, 6.76], [-5.61, 2.09, 8.32], [-4.8, 4.84, 8.63], [-3.33, -0.04, 9.15], [-7.81, 1.74, 10.06], [-9.3, 4.05, 10.68], [-4.68, -0.6, 11.28], [-6.21, 1.29, 12.06], [-10.86, 3.18, 12.84], [-6.21, 5.45, 13.45], [-7.75, 0.81, 14.06], [-9.32, 2.69, 14.84], [-7.78, 4.58, 15.64], [-6.21, -0.07, 16.23], [-10.89, 2.19, 16.81], [-6.21, 4.09, 17.61], [-4.65, 5.97, 18.39], [-9.32, 1.33, 19.0], [-7.75, 3.6, 19.61], [-6.21, -1.43, 20.39], [-10.89, 0.46, 21.19], [-6.21, 2.72, 21.78], [-4.67, 4.98, 22.36], [-2.98, 0.08, 23.06], [-7.73, 1.74, 23.93], [-9.25, 4.05, 24.48], [-4.35, -0.76, 25.01], [-6.07, 0.95, 25.74], [-10.87, 3.33, 26.71], [-6.39, 5.4, 27.62], [-6.92, -0.89, 27.5], [-2.83, 5.9, 7.62], [-4.16, 0.39, 6.76], [-14.93, -4.82, 8.32], [-14.12, -2.07, 8.63], [-15.76, -0.04, 9.15], [-1.6, 1.74, 10.06], [-3.08, 4.05, 10.68], [-17.11, -0.6, 11.28], [-15.53, -5.62, 12.06], [-4.65, 3.18, 12.84], [-15.53, -1.47, 13.45], [-1.54, 0.81, 14.06], [-3.11, 2.69, 14.84], [-17.1, -2.33, 15.64], [-3.11, 6.84, 16.23], [-4.67, 2.19, 16.81], [-15.53, -2.83, 17.61], [-13.97, -0.94, 18.39], [-3.11, 1.33, 19.0], [-17.07, -3.31, 19.61], [-3.11, 5.48, 20.39], [-4.67, 0.46, 21.19], [-15.53, -4.19, 21.78], [-13.99, -1.93, 22.36], [-15.55, -0.05, 23.19], [-1.5, 1.94, 23.99], [-3.27, 4.08, 24.73], [-17.1, -0.61, 25.16], [-15.54, -5.62, 25.99], [-4.88, 2.98, 26.76], [-15.81, -0.84, 27.72], [-1.49, 0.71, 27.95], [-12.15, -1.01, 7.62], [-16.59, 0.39, 6.76], [-11.82, 2.09, 8.32], [-7.91, -2.07, 8.63], [-9.54, -0.04, 9.15], [-14.02, 1.74, 10.06], [-12.4, -2.86, 10.68], [-10.89, -0.6, 11.28], [-12.43, 1.29, 12.06], [-13.97, -3.74, 12.84], [-9.32, -1.47, 13.45], [-13.97, 0.81, 14.06], [-12.43, -4.22, 14.84], [-10.89, -2.33, 15.64], [-12.43, -0.07, 16.23], [-13.99, -4.72, 16.81], [-9.32, -2.83, 17.61], [-7.75, -0.94, 18.39], [-15.53, 1.33, 19.0], [-10.86, -3.31, 19.61], [-12.43, -1.43, 20.39], [-17.1, 0.46, 21.19], [-12.43, 2.72, 21.78], [-7.78, -1.93, 22.36], [-9.39, -0.08, 23.21], [-14.1, 1.98, 23.84], [-12.4, -2.55, 24.58], [-10.87, -0.31, 25.35], [-12.73, 1.39, 25.92], [-13.82, -3.76, 26.72], [-9.92, -1.79, 27.7], [-11.44, -5.08, 27.74], [-2.5, 4.27, 49.24], [-2.85, 2.06, 48.68], [-6.53, 2.76, 47.25], [-3.95, 3.95, 47.27], [-4.44, 1.5, 47.07], [-6.05, 5.14, 47.28], [-1.1, 1.07, 45.15], [-4.87, 5.64, 45.22], [-3.2, 2.25, 45.14], [-2.69, 4.58, 45.28], [-4.99, -0.67, 43.16], [-2.39, 0.49, 43.16], [-6.01, 5.01, 43.16], [-4.51, 1.71, 43.16], [-2.65, 4.52, 41.1], [-3.24, 2.18, 41.13], [-4.79, 5.64, 41.14], [-1.1, 1.07, 41.16], [-6.54, 2.79, 39.11], [-3.94, 3.95, 39.1], [-4.46, 1.56, 39.1], [-6.06, 5.16, 39.11], [-1.1, 1.07, 37.05], [-4.8, 5.64, 37.07], [-3.24, 2.18, 37.08], [-2.65, 4.53, 37.11], [-4.99, -0.67, 35.05], [-2.39, 0.49, 35.05], [-6.01, 5.01, 35.05], [-4.51, 1.71, 35.05], [-2.65, 4.47, 32.98], [-3.26, 2.13, 32.95], [-4.78, 5.6, 33.03], [-1.09, 1.05, 33.06], [-6.49, 2.77, 30.97], [-3.9, 4.0, 30.92], [-4.36, 1.6, 30.82], [-6.02, 5.15, 31.0], [-3.26, 2.37, 28.71], [-2.56, 4.67, 29.02], [-12.85, -0.33, 49.24], [-13.21, -2.55, 48.68], [-16.89, -1.85, 47.25], [-14.31, -0.66, 47.27], [-14.8, -3.1, 47.07], [-16.4, 0.53, 47.28], [-11.45, -3.54, 45.15], [-15.23, 1.03, 45.22], [-13.56, -2.36, 45.14], [-13.04, -0.03, 45.28], [-15.35, -5.28, 43.16], [-12.74, -4.12, 43.16], [-16.37, 0.41, 43.16], [-14.86, -2.9, 43.16], [-13.01, -0.08, 41.1], [-13.6, -2.43, 41.13], [-15.15, 1.03, 41.14], [-11.46, -3.54, 41.16], [-16.9, -1.82, 39.11], [-14.3, -0.66, 39.1], [-14.81, -3.05, 39.1], [-16.42, 0.56, 39.11], [-11.46, -3.54, 37.05], [-15.15, 1.03, 37.07], [-13.59, -2.42, 37.08], [-13.01, -0.08, 37.11], [-15.35, -5.28, 35.05], [-12.74, -4.12, 35.05], [-16.37, 0.41, 35.05], [-14.86, -2.9, 35.05], [-13.02, -0.15, 33.04], [-13.6, -2.48, 33.0], [-15.14, 0.99, 33.03], [-11.44, -3.57, 33.06], [-16.83, -1.84, 31.07], [-14.21, -0.7, 30.97], [-14.75, -3.1, 30.95], [-16.3, 0.51, 30.96], [-13.91, -2.33, 28.78], [-12.68, -0.24, 29.09], [-7.68, 1.97, 49.24], [-8.03, -0.25, 48.68], [-11.71, 0.46, 47.25], [-9.13, 1.64, 47.27], [-9.62, -0.8, 47.07], [-11.22, 2.83, 47.28], [-6.28, -1.23, 45.15], [-10.05, 3.33, 45.22], [-8.38, -0.05, 45.14], [-7.87, 2.28, 45.28], [-10.17, -2.97, 43.16], [-7.57, -1.81, 43.16], [-11.19, 2.71, 43.16], [-9.68, -0.6, 43.16], [-7.83, 2.22, 41.1], [-8.42, -0.12, 41.13], [-9.97, 3.34, 41.14], [-6.28, -1.23, 41.16], [-11.72, 0.48, 39.11], [-9.12, 1.64, 39.1], [-9.64, -0.75, 39.1], [-11.24, 2.86, 39.11], [-6.28, -1.24, 37.05], [-9.97, 3.33, 37.07], [-8.42, -0.12, 37.08], [-7.83, 2.22, 37.11], [-10.17, -2.97, 35.05], [-7.57, -1.81, 35.05], [-11.19, 2.71, 35.05], [-9.68, -0.6, 35.05], [-7.81, 2.34, 33.0], [-8.34, 0.02, 33.12], [-10.01, 3.38, 33.04], [-6.27, -1.2, 33.07], [-11.69, 0.55, 31.18], [-9.15, 1.76, 31.03], [-9.6, -0.66, 31.17], [-11.28, 2.92, 31.03], [-8.47, -0.08, 29.19], [-7.87, 2.25, 29.03]], "relaxed_positions_A": [[-5.93, -1.01, 7.62], [-10.38, 0.39, 6.76], [-5.61, 2.09, 8.32], [-4.8, 4.84, 8.63], [-3.33, -0.04, 9.15], [-7.81, 1.74, 10.06], [-9.3, 4.05, 10.68], [-4.68, -0.6, 11.28], [-6.21, 1.29, 12.06], [-10.86, 3.18, 12.84], [-6.21, 5.45, 13.45], [-7.75, 0.81, 14.06], [-9.32, 2.69, 14.84], [-7.78, 4.58, 15.64], [-6.21, -0.07, 16.23], [-10.89, 2.19, 16.81], [-6.21, 4.09, 17.61], [-4.65, 5.97, 18.39], [-9.32, 1.33, 19.0], [-7.75, 3.6, 19.61], [-6.21, -1.43, 20.39], [-10.89, 0.46, 21.19], [-6.21, 2.72, 21.78], [-4.67, 4.98, 22.36], [-2.96, 0.1, 23.03], [-7.74, 1.72, 23.92], [-9.24, 4.06, 24.46], [-4.3, -0.79, 25.01], [-6.07, 0.92, 25.69], [-10.86, 3.38, 26.72], [-6.38, 5.36, 27.62], [-6.92, -0.83, 27.48], [-2.83, 5.9, 7.62], [-4.16, 0.39, 6.76], [-14.93, -4.82, 8.32], [-14.12, -2.07, 8.63], [-15.76, -0.04, 9.15], [-1.6, 1.74, 10.06], [-3.08, 4.05, 10.68], [-17.11, -0.6, 11.28], [-15.53, -5.62, 12.06], [-4.65, 3.18, 12.84], [-15.53, -1.47, 13.45], [-1.54, 0.81, 14.06], [-3.11, 2.69, 14.84], [-17.1, -2.33, 15.64], [-3.11, 6.84, 16.23], [-4.67, 2.19, 16.81], [-15.53, -2.83, 17.61], [-13.97, -0.94, 18.39], [-3.11, 1.33, 19.0], [-17.07, -3.31, 19.61], [-3.11, 5.48, 20.39], [-4.67, 0.46, 21.19], [-15.53, -4.19, 21.78], [-13.99, -1.93, 22.36], [-15.55, -0.04, 23.16], [-1.49, 1.93, 24.01], [-3.3, 4.05, 24.72], [-17.09, -0.66, 25.13], [-15.47, -5.66, 25.97], [-4.87, 2.91, 26.77], [-15.81, -0.9, 27.66], [-1.54, 0.73, 27.87], [-12.15, -1.01, 7.62], [-16.59, 0.39, 6.76], [-11.82, 2.09, 8.32], [-7.91, -2.07, 8.63], [-9.54, -0.04, 9.15], [-14.02, 1.74, 10.06], [-12.4, -2.86, 10.68], [-10.89, -0.6, 11.28], [-12.43, 1.29, 12.06], [-13.97, -3.74, 12.84], [-9.32, -1.47, 13.45], [-13.97, 0.81, 14.06], [-12.43, -4.22, 14.84], [-10.89, -2.33, 15.64], [-12.43, -0.07, 16.23], [-13.99, -4.72, 16.81], [-9.32, -2.83, 17.61], [-7.75, -0.94, 18.39], [-15.53, 1.33, 19.0], [-10.86, -3.31, 19.61], [-12.43, -1.43, 20.39], [-17.1, 0.46, 21.19], [-12.43, 2.72, 21.78], [-7.78, -1.93, 22.36], [-9.41, -0.09, 23.22], [-14.11, 2.0, 23.83], [-12.41, -2.52, 24.61], [-10.87, -0.29, 25.37], [-12.73, 1.43, 25.87], [-13.77, -3.79, 26.75], [-9.94, -1.84, 27.72], [-11.38, -5.16, 27.73], [-2.51, 4.3, 49.25], [-2.86, 2.08, 48.68], [-6.54, 2.79, 47.26], [-3.96, 3.97, 47.28], [-4.45, 1.53, 47.08], [-6.05, 5.16, 47.29], [-1.11, 1.1, 45.15], [-4.88, 5.67, 45.23], [-3.21, 2.28, 45.14], [-2.7, 4.61, 45.28], [-5.0, -0.64, 43.17], [-2.4, 0.52, 43.16], [-6.02, 5.04, 43.16], [-4.51, 1.74, 43.17], [-2.66, 4.55, 41.11], [-3.25, 2.21, 41.13], [-4.8, 5.67, 41.14], [-1.11, 1.1, 41.17], [-6.55, 2.82, 39.11], [-3.95, 3.98, 39.11], [-4.47, 1.59, 39.11], [-6.07, 5.19, 39.11], [-1.11, 1.1, 37.05], [-4.8, 5.67, 37.08], [-3.25, 2.21, 37.09], [-2.66, 4.56, 37.11], [-5.0, -0.64, 35.06], [-2.4, 0.52, 35.05], [-6.02, 5.04, 35.05], [-4.51, 1.74, 35.06], [-2.67, 4.52, 33.0], [-3.25, 2.18, 32.96], [-4.8, 5.65, 33.04], [-1.1, 1.08, 33.06], [-6.51, 2.79, 30.99], [-3.95, 4.01, 30.96], [-4.39, 1.61, 30.85], [-6.06, 5.17, 31.01], [-3.25, 2.34, 28.76], [-2.64, 4.68, 29.04], [-12.86, -0.31, 49.25], [-13.21, -2.52, 48.68], [-16.89, -1.82, 47.26], [-14.31, -0.63, 47.28], [-14.81, -3.08, 47.08], [-16.41, 0.56, 47.29], [-11.46, -3.51, 45.15], [-15.24, 1.06, 45.23], [-13.57, -2.33, 45.14], [-13.05, 0.0, 45.28], [-15.35, -5.25, 43.17], [-12.75, -4.09, 43.16], [-16.37, 0.43, 43.16], [-14.87, -2.87, 43.17], [-13.02, -0.06, 41.11], [-13.61, -2.4, 41.13], [-15.16, 1.06, 41.14], [-11.47, -3.51, 41.17], [-16.91, -1.79, 39.11], [-14.31, -0.63, 39.11], [-14.82, -3.02, 39.11], [-16.42, 0.58, 39.11], [-11.46, -3.51, 37.05], [-15.16, 1.06, 37.08], [-13.6, -2.4, 37.09], [-13.02, -0.05, 37.11], [-15.35, -5.25, 35.06], [-12.75, -4.09, 35.05], [-16.37, 0.43, 35.05], [-14.87, -2.87, 35.06], [-13.02, -0.12, 33.04], [-13.6, -2.44, 33.01], [-15.13, 1.02, 33.04], [-11.44, -3.54, 33.06], [-16.87, -1.8, 31.06], [-14.24, -0.69, 30.99], [-14.8, -3.08, 30.98], [-16.31, 0.55, 31.01], [-13.92, -2.35, 28.81], [-12.69, -0.27, 29.09], [-7.68, 2.0, 49.25], [-8.04, -0.22, 48.68], [-11.72, 0.48, 47.26], [-9.14, 1.67, 47.28], [-9.63, -0.77, 47.08], [-11.23, 2.86, 47.29], [-6.28, -1.2, 45.15], [-10.06, 3.36, 45.23], [-8.39, -0.03, 45.14], [-7.87, 2.3, 45.28], [-10.18, -2.94, 43.17], [-7.57, -1.78, 43.16], [-11.2, 2.74, 43.16], [-9.69, -0.57, 43.17], [-7.84, 2.25, 41.11], [-8.43, -0.09, 41.13], [-9.98, 3.37, 41.14], [-6.29, -1.2, 41.17], [-11.73, 0.51, 39.11], [-9.13, 1.67, 39.11], [-9.64, -0.72, 39.11], [-11.25, 2.89, 39.11], [-6.29, -1.21, 37.05], [-9.98, 3.36, 37.08], [-8.42, -0.09, 37.09], [-7.84, 2.25, 37.11], [-10.18, -2.94, 35.06], [-7.57, -1.78, 35.05], [-11.2, 2.74, 35.05], [-9.69, -0.57, 35.06], [-7.81, 2.35, 33.02], [-8.35, 0.03, 33.11], [-10.0, 3.4, 33.05], [-6.27, -1.17, 33.07], [-11.69, 0.56, 31.15], [-9.15, 1.76, 31.06], [-9.61, -0.66, 31.15], [-11.27, 2.93, 31.05], [-8.48, -0.07, 29.18], [-7.89, 2.25, 29.06]], "largest_force_eV_per_A": 0.011}, "notes_on_the_results": {"warnings": ["Cu₃TaSe₄'s bare levels, and so the dipole, are those of its partly filled plane, and may be far from a real surface's. So may the line-up, where the crystals hardly bond.", "The joined cell has next to no gap in r²SCAN, so the offsets depend on how the states there are filled.", "The joined cell has rearranged, moving an atom of Te in Cu₂CdSnTe₄ by 2.0 Å, and another search could end elsewhere.", "Alone, the slab of Cu₃TaSe₄ has rearranged, moving an atom of Cu by 3.9 Å. Its bare levels are that slab's, and the work is measured against it.", "The joined cell is the search's own, and wasn't started again from the lower bare film, so it may not be the lowest. A lower one would have a higher work, and could have another line-up and dipole.", "The comparison with measurements had each search's own bare slabs and joined cell, so it doesn't test a work that is found this way.", "The comparison with measurements had no search of the whole zone, and took every spin–orbit shift from r²SCAN, so it doesn't test how the edges of Cu₂CdSnTe₄ are found here."]}, "run_times": ["structure search with the learned potential PET-MAD and D3 (216 atoms): 342 s on 16 vCPUs (AMD EPYC).", "r²SCAN+rVV10 potentials and edges of a bulk crystal in our DFT code, 2 runs (8 atoms): 5 to 8 s each on 16 vCPUs (AMD EPYC).", "HSE06 band edges of a bulk crystal in our DFT code, 2 runs (8 atoms): 12 to 22 s each on 16 vCPUs (AMD EPYC, Intel Xeon).", "r²SCAN+rVV10 relaxation of a slab in our DFT code, 5 runs (96 to 216 atoms): 135 to 1,159 s each on 16 vCPUs (AMD EPYC, Intel Xeon).", "r²SCAN+rVV10 single point of a slab in our DFT code, 2 runs (216 atoms): 433 to 446 s each on 60 vCPUs (Intel Xeon).", "r²SCAN+rVV10 single point of a slab in our DFT code, 3 runs (96 to 120 atoms): 145 to 251 s each on 16 vCPUs (AMD EPYC, Intel Xeon).", "r²SCAN+rVV10 relaxation of the film that starts from the table's slab in our DFT code (120 atoms): 469 s on 16 vCPUs (Intel Xeon).", "r²SCAN+rVV10 single point of the film that starts from the table's slab in our DFT code (120 atoms): 289 s on 16 vCPUs (Intel Xeon).", "HSE06 band edges of Cu₂CdSnTe₄, at listed points and over the zone, in our DFT code (8 atoms): 31 s on 16 vCPUs (AMD EPYC).", "HSE06 band edges of Cu₂CdSnTe₄ over the zone, without and with spin–orbit coupling, each started from r²SCAN, in our DFT code (8 atoms): 123 s on 16 vCPUs (Intel Xeon).", "HSE06 band edges of Cu₃TaSe₄, at listed points and over the zone, in our DFT code (8 atoms): 18 s on 16 vCPUs (AMD EPYC)."]}